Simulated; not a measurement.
{"formula": "Fr3BAsP", "space_group": "Cc", "property": "relaxed structure and formation energy", "method": {"name": "r²SCAN+rVV10", "program": "dft", "known_error": "On compounds with a large volume per atom in our tests, it missed measured formation enthalpies by 0.06 eV per atom and volumes by 1.7% on average."}, "notes": ["A learned potential took the relaxation's first steps, and DFT finished it. No distortion of lower symmetry was looked for, except any that an order of spins or orbitals brings, so the crystal may be unstable against one.", "The values with spin–orbit coupling rest on a further run, with no atom moved. All the others leave it out.", "The hull is built from a list of measured and predicted phases of these elements, in the same method. Most of those were relaxed by a learned potential and then loosely by DFT, which in a few left the potential's cell as it was.", "A label such as Fr1 counts that element's sites, in the structure's order.", "Our list of phases has no other structure of this formula, so none was compared.", "Nearly all the compounds of Fr from which the hull is built are copies of like elements' compounds, so a missing competing phase is likelier than usual.", "Francium has no stable isotope, so this crystal is radioactive.", "The gap in r²SCAN+rVV10 is typically 20 to 30% too narrow, by our tests."], "values": {"formation_energy_eV_per_atom": -0.503, "energy_above_hull_meV_per_atom": 0, "band_gap_eV": 1.5, "gap_is_direct": false, "least_direct_gap_eV": 1.56, "density_g_per_cm3": 5.56, "volume_Å3_per_atom": 39.11, "magnetic_order": "none", "formation_energy_with_spin_orbit_eV_per_atom": -0.508, "band_gap_with_spin_orbit_eV": 1.5, "least_direct_gap_with_spin_orbit_eV": 1.56, "dimensions_of_bonding": 3, "is_polar": true, "nearest_neighbours_Å": {"B–P": 1.76, "B–As": 1.88, "Fr–B": 3.46}, "neighbours": {"Fr1": "2 B at 3.46 and 3.69 Å, 3 As (1 at 3.64, 1 at 3.84 and 1 at 3.89 Å), 3 P (1 at 3.91, 1 at 3.95 and 1 at 4.34 Å) and 5 Fr at 3.92 to 4.57 Å", "Fr2": "2 B at 3.46 and 3.64 Å, 3 P (1 at 3.63, 1 at 3.85 and 1 at 3.89 Å), 5 Fr at 3.91 to 4.60 Å and 3 As (1 at 3.94, 1 at 3.96 and 1 at 4.27 Å)", "Fr3": "1 B at 3.67 Å, 3 P (2 at 3.78 and 1 at 4.15 Å), 3 As (1 at 3.83, 1 at 3.85 and 1 at 4.09 Å) and 6 Fr (2 at 3.91 to 3.92 and 4 at 4.50 to 4.60 Å)", "B": "1 P at 1.76 Å, 1 As at 1.88 Å (P–B–As 178°) and 5 Fr at 3.46 to 3.69 Å", "As": "1 B at 1.88 Å and 8 Fr at 3.64 to 4.09 Å", "P": "1 B at 1.76 Å and 8 Fr at 3.63 to 4.15 Å"}, "lowest_mixture_of_other_formulas": [{"formula": "Fr3BAs2", "space_group": "C2/c", "share_of_atoms": 0.5, "formation_energy_eV_per_atom": -0.485, "structure_is_by_analogy": true}, {"formula": "Fr3BP2", "space_group": "C2/c", "share_of_atoms": 0.5, "formation_energy_eV_per_atom": -0.52, "structure_is_by_analogy": true}], "energy_above_that_mixture_meV_per_atom": 0}, "structure": {"cell": {"a": 10.05, "b": 9.866, "c": 10.034, "beta": 109.39}, "sites": [["Fr", "4a", 0, 0.0494, 0], ["Fr", "4a", 0.1004, 0.4488, 0.0367], ["Fr", "4a", 0.3, 0.1621, 0.7706], ["B", "4a", 0.3065, 0.2092, 0.2643], ["As", "4a", 0.1826, 0.2109, 0.3692], ["P", "4a", 0.4237, 0.2129, 0.1667]], "relaxed_in": "r²SCAN+rVV10", "before_relaxation": {"source": "a guess, made by putting other elements into another crystal's structure, with its cell estimated from like compounds, by learned potentials and a fit to DFT's volumes", "space_group": "Cc", "cell": {"a": 10.18, "b": 10.062, "c": 10.164, "beta": 109.97}, "sites": [["Fr", "4a", 0, 0.0514, 0], ["Fr", "4a", 0.0882, 0.4463, 0.0395], ["Fr", "4a", 0.2944, 0.152, 0.769], ["B", "4a", 0.301, 0.2148, 0.2647], ["As", "4a", 0.1775, 0.2161, 0.3703], ["P", "4a", 0.4173, 0.2176, 0.1668]]}}, "notes_on_the_results": {"notes": ["The formation energy is relative to bcc Fr (a calculated form, as the solid has never been made), α-rhombohedral B, grey As and black P (measured enthalpies usually start from red P or else from white P, which lies higher).", "The relaxed crystal is itself among the listed phases, one built by analogy with a form of Cs₃BAsP.", "No moments survive from a start with parallel spins.", "The band gap is indirect, from a point near k = (0.45, 0.24, −0.43) to Γ. The least direct gap lies at Γ. Here k is in the reciprocal axes of the conventional cell."]}, "run_times": {"relaxation_and_ground_state": ["The learned potential PET-MAD, first guess at the structure, which DFT may not use (12 atoms): 8 s on 4 vCPUs (AMD EPYC).", "r²SCAN+rVV10 single point, 2 runs (12 atoms): 64 s (12 k-points) and 4.0 min (24 k-points, spin-polarised) on 4 vCPUs (Intel Xeon).", "r²SCAN+rVV10 relaxation, 2 runs (12 atoms): 65 s (96 k-points, 2 steps) and 3.5 min (24 k-points, 8 steps) on 16 vCPUs (Intel Xeon).", "r²SCAN+rVV10 single point with band energies, 2 runs (12 atoms, 24 k-points): 37 s (bands at 22 k-points) and 62 s (bands at 43 k-points) on 16 vCPUs (Intel Xeon).", "r²SCAN+rVV10 single point with band energies (12 atoms, 24 k-points, bands at 17 k-points): 1.8 min on 4 vCPUs (Intel Xeon).", "r²SCAN+rVV10+SOC single point with band energies (12 atoms, 12 k-points, bands at 12 k-points): 2.6 min on 16 vCPUs (Intel Xeon).", "Together these used 2.8 vCPU-hours."]}}